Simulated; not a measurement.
{"formula": "Fr4O5Te", "space_group": "I4", "property": "relaxed structure and formation energy", "method": {"name": "r²SCAN+rVV10", "program": "dft", "known_error": "On compounds with a large volume per atom in our tests, it missed measured formation enthalpies by 0.06 eV per atom and volumes by 1.7% on average."}, "notes": ["A learned potential took the relaxation's first steps, and DFT finished it. No distortion of lower symmetry was looked for, except any that an order of spins or orbitals brings, so the crystal may be unstable against one.", "The values with spin–orbit coupling rest on a further run, with no atom moved. All the others leave it out.", "The hull is built from a list of measured and predicted phases of these elements, in the same method. Most of those were relaxed by a learned potential and then loosely by DFT, which in a few left the potential's cell as it was.", "A label such as O1 counts that element's sites, in the structure's order.", "Nearly all the compounds of Fr from which the hull is built are copies of like elements' compounds, so a missing competing phase is likelier than usual.", "Francium has no stable isotope, so this crystal is radioactive.", "The gap in r²SCAN+rVV10 is typically 20 to 30% too narrow, by our tests."], "structure": {"cell": {"a": 8.985, "c": 6.07}, "sites": [["Fr", "8c", 0.0965, 0.301, 0], ["O", "2a", 0, 0, 0.1582], ["O", "8c", 0.0725, 0.1967, 0.5242], ["Te", "2a", 0, 0, 0.4648]], "relaxed_in": "r²SCAN+rVV10", "before_relaxation": {"source": "a guess, made by putting other elements into another crystal's structure, with its cell estimated from like compounds, by learned potentials and a fit to DFT's volumes", "space_group": "I4", "cell": {"a": 9.077, "c": 6.284}, "sites": [["Fr", "8c", 0.0967, 0.2998, 0], ["O", "2a", 0, 0, 0.1598], ["O", "8c", 0.07, 0.2033, 0.5249], ["Te", "2a", 0, 0, 0.4665]]}}, "values": {"formation_energy_eV_per_atom": -1.543, "energy_above_hull_meV_per_atom": 0, "band_gap_eV": 2.08, "gap_is_direct": true, "least_direct_gap_eV": 2.08, "density_g_per_cm3": 7.45, "volume_Å3_per_atom": 24.5, "magnetic_order": "none", "formation_energy_with_spin_orbit_eV_per_atom": -1.544, "band_gap_with_spin_orbit_eV": 2.09, "least_direct_gap_with_spin_orbit_eV": 2.09, "dimensions_of_bonding": 3, "is_polar": true, "nearest_neighbours_Å": {"O–Te": 1.86, "Fr–O": 2.98}, "neighbours": {"Fr": "6 O (5 at 2.98 to 3.32 and 1 at 3.77 Å) [3 more O at 4.42 to 4.54 Å]", "O1": "1 Te at 1.86 Å and 4 Fr at 3.00 Å", "O2": "1 Te at 1.92 Å and 5 Fr (4 at 2.98 to 3.32 and 1 at 3.77 Å)", "Te": "5 O (1 at 1.86 and 4 at 1.92 Å) [TeO₅ square pyramid]"}, "shortest_distances_of_other_pairs_Å": {"Fr–Fr": 3.97, "Fr–Te": 4.0}, "lowest_mixture_of_other_formulas": [{"formula": "Fr6O6Te", "space_group": "R-3", "share_of_atoms": 0.65, "formation_energy_eV_per_atom": -1.463, "structure_is_by_analogy": true}, {"formula": "Fr2TeO4", "space_group": "Pnma", "share_of_atoms": 0.35, "formation_energy_eV_per_atom": -1.539, "structure_is_by_analogy": true}], "energy_above_that_mixture_meV_per_atom": -54}, "notes_on_the_results": {"notes": ["The formation energy is relative to bcc Fr (a calculated form, as the solid has never been made), O₂ molecules and trigonal Te.", "Another structure of this formula, one built by analogy with a form of Na₄TeO₅, in space group P-1, lies 41 meV per atom above the crystal.", "The relaxed crystal is itself among the listed phases, one built by analogy with a form of Cs₄TeO₅.", "No moments survive from a start with parallel spins.", "The band gap is direct, at Γ."]}, "run_times": {"relaxation_and_ground_state": ["The learned potential PET-MAD, first guess at the structure, which DFT may not use (10 atoms): 12 s on 4 vCPUs (AMD EPYC).", "r²SCAN+rVV10 single point, 3 runs (10 atoms): from 59 s (32 k-points) to 2.5 min (45 k-points, spin-polarised) on 4 vCPUs (Intel Xeon), summing to 5.1 min.", "r²SCAN+rVV10 relaxation (10 atoms, 45 k-points, 7 steps): 5.5 min on 4 vCPUs (Intel Xeon).", "r²SCAN+rVV10 single point with band energies, 2 runs (10 atoms, 45 k-points): 80 s (bands at 3 k-points) and 92 s (bands at 42 k-points) on 4 vCPUs (Intel Xeon).", "r²SCAN+rVV10+SOC single point with band energies (10 atoms, 32 k-points, bands at 7 k-points): 31 s on 16 vCPUs (AMD EPYC).", "Together these used 63 vCPU-minutes."]}}